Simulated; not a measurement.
{"formula": "VPd6Pt2", "space_group": "Fmmm", "property": "magnetic ground state among collinear orders", "method": {"name": "r²SCAN", "program": "dft", "known_error": "On metals of V to Ni other than oxides and halides in our tests, it told rightly whether a magnet has a net moment or is an antiferromagnet in 82 of 96, made strong magnets' net moments 14% too large on average, and gave moments to 13 of 22 that have no magnetic order. Its competing phases and elements may have used any of our builds. Put on one zero, their energies agreed within 0.13 meV per atom in nine of ten, but about one magnetic run in fifty ended in another state."}, "notes": ["The values leave out spin–orbit coupling."], "structure": {"cell": {"a": 3.86, "b": 11.736, "c": 11.686}, "sites": [["V", "4a", 0, 0, 0], ["Pd", "8i", 0, 0, 0.3363], ["Pd", "16m", 0, 0.1649, 0.1637], ["Pt", "8h", 0, 0.3412, 0]], "relaxed_in": "r²SCAN", "starting_structure": "a guess, made by putting other elements into another crystal's structure, and relaxing or resizing it with learned potentials"}, "values": {"magnetic_order": "none", "kind_of_order_is_decided_in_this_method": true, "net_moment_μB_per_formula_unit": 0.0}, "ground_state": {"method": "r²SCAN", "program": "dft", "energy_above_hull_meV_per_atom": 2}, "notes_on_the_results": {"notes": ["No lower state came from starting with parallel or opposed spins. The first, coarse run had moments, which died in the relaxation."]}}